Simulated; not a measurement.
{"material": "P6₃/mmc WS₂(0001) on P3₁21 GaAsO₄(0001)", "family": "junctions of semiconductors and insulators", "design": {"substrate": "GaAsO4", "film": "WS2", "fit": 1}, "method": "One abrupt interface between two stoichiometric slabs in vacuum, at 0 K, with the film strained to the substrate. Indices are on the axes of each space group's standard setting. Each crystal was relaxed beforehand in r²SCAN+rVV10 in VASP. The learned potential PET-MAD ranked its faces and endings, and with D3 chose the arrangement, and but for magnetic metals and some other magnets set the film's thinning and inner displacements and each slab's far face, which DFT holds as they are. r²SCAN+rVV10 in our DFT code (PAW, 480 eV, dipole correction) relaxed up to 6 Å on each side of the interface, and the same atoms of each slab alone, for up to three pairs of endings. The values are those of the pair with the highest work of separation less the cost of its two cuts, which is the potential's less what the bare slabs gain in DFT. Band edges are those of the unstrained bulk crystals in HSE06, plus any spin–orbit shift from r²SCAN in VASP, lined up by the atoms' potentials in each slab's middle, and followed to the interface along any field there.", "check_against_measurements": {"summary": "The valence offsets were compared with published measurements on 103 pairs, whatever face was measured, and the conduction offsets on 40, many of them derived from measured gaps. They were 0.91 and 0.93 eV off (root mean square). Half of the valence offsets were within 0.38 eV, but 19 missed by over 1 eV, and the worst by 3.9 eV. Sorted afterwards, those with a face that is said to be made neutral by a partly filled plane, or with a warning of a field, did no better than predicting no change, and those with a gap of over 6 eV were about 1.2 eV off. The work and the dipole are unchecked. About a fifth of the library was added after this comparison: most of its magnets, ordered alloys and semimetals, every crystal of over 24 atoms, and those with Pr, Nd or a noble gas.", "properties": {"valence offset": {"bar": "missed, with a mean error in a change of 0.92 eV, against a bar of 0.35 and 1.76 for predicting no change", "least_change_taken_as_resolved": "0.95 eV"}, "conduction offset": {"bar": "missed, with a mean error in a change of 0.70 eV, against a bar of 0.35 and 1.42 for predicting no change", "least_change_taken_as_resolved": "0.95 eV"}}}, "warnings": ["Nothing tests how far the two crystals would react in time, or whether this interface could be grown. Other faces, endings or oxygen contents can give very different values."], "caution": "Some of these results are doubtful; see the notes after them.", "substrate": {"formula": "GaAsO4", "space_group": "P3_121", "lattice_lengths_A": [4.926, 4.926, 11.423], "face": "(0001)", "cells_in_the_ending": 4, "outer_planes_before_relaxing": "Ga₂, O₄ at 0.5 Å, O₄ at 1.5 Å, As₄ at 1.9 Å", "on_the_relaxed_bare_face": "each element's outermost atom lies at a depth of 0.0 Å for O, 0.6 Å for Ga and 1.2 Å for As", "hse06_gap_eV": 5.31, "r2scan_rvv10_gap_without_spin_orbit_coupling_eV": 4.0, "spin_orbit_coupling_included": true, "bare_ionisation_energy_eV": 9.36, "bare_electron_affinity_eV": 4.05}, "film": {"formula": "WS2", "space_group": "P6_3/mmc", "lattice_lengths_A": [3.167, 3.167, 12.419], "face": "(0001)", "cells_in_the_ending": 1, "outer_planes_before_relaxing": "S, W at 1.6 Å", "on_the_relaxed_bare_face": "each element's outermost atom lies at a depth of 0.0 Å for S and 1.5 Å for W", "note": "The lattice lengths are the unstrained crystal's, and the bare levels the strained film's.", "hse06_gap_eV": 1.5, "r2scan_rvv10_gap_without_spin_orbit_coupling_eV": 1.11, "spin_orbit_coupling_included": true, "bare_ionisation_energy_eV": 5.65, "bare_electron_affinity_eV": 4.15}, "fit": "9 cells of WS₂(0001) on 4 of GaAsO₄(0001), with [2-1-10] along [11-20], in 84.1 Å² and 228 atoms; the film is strained by +3.7% and +3.7% in the plane and −1.2% along its normal", "values": {"valence_offset_eV": 3.25, "conduction_offset_eV": -0.56, "work_of_separation_J_per_m2": 0.3, "shortest_distance_across_A": 2.8, "interface_dipole_eV": -0.47, "alignment": "straddling (type I), with the lower conduction edge in WS₂ and the higher valence edge in WS₂"}, "standard_errors": {}, "definitions": {"valence_offset_eV": "The film's valence edge less the substrate's.", "conduction_offset_eV": "The film's conduction edge less the substrate's.", "work_of_separation_J_per_m2": "The energy to part the interface into two relaxed slabs, with the film still strained.", "shortest_distance_across_A": "The shortest distance between an atom of the substrate and one of the film.", "interface_dipole_eV": "How far joining raises the film's levels against the substrate's, from where a common vacuum level puts them."}, "search": ["the learned potential PET-MAD, with D3's dispersion, relaxed 32 placings, and has a work of separation of 0.31 J/m² for this one", "GaAsO₄(0001) is made neutral by a partly filled outer plane, and ends, before relaxing and in 4 cells of its face, in Ga₂, O₄ at 0.5 Å, O₄ at 1.5 Å, As₄ at 1.9 Å", "WS₂ ends, before relaxing and in one cell of its face, in S, W at 1.6 Å"], "other_endings": [], "bonding": "shortest distance across 2.80 Å (S–Ga, the film's atom first); contacts within 1.17 times their covalent radii and 0.7 Å of both atoms' shortest: none", "structure": {"cell_A": [[9.852, 0.0, 0.0], [-4.926, 8.532, 0.0], [0.0, 0.0, 56.0]], "symbols": "Ga Ga O O O O O O O O As As As As O O O O O O O O Ga Ga Ga Ga O O O O O O O O As As As As O O O O O O O O Ga Ga Ga Ga O O O O O O O O As As As As O O O O O O O O Ga Ga Ga Ga O O O O O O O O As As As As O O O O O O O O Ga Ga Ga Ga O O O O O O O O As As As As O O O O O O O O Ga Ga S W S S W S S W S S W S S W S S W S S W S S W S S W S S W S S W S S W S S W S S W S S W S S W S S W S S W S S W S S W S S W S S W S S W S S W S S W S S W S S W S S W S S W S S W S S W S S W S S W S S W S S W S S W S", "substrate_atoms": 120, "positions_from_the_learned_potential_A": [[-2.51, 5.53, 7.55], [4.88, 1.26, 7.5], [6.33, 0.18, 7.04], [5.84, 4.57, 7.13], [3.4, 0.29, 7.14], [-1.09, 4.41, 7.06], [0.31, 6.69, 8.57], [3.99, 2.81, 7.71], [-3.39, 7.11, 7.68], [7.69, 2.4, 8.56], [1.41, 7.93, 8.6], [4.76, 4.16, 8.39], [-2.62, 8.44, 8.37], [-1.06, 3.64, 8.62], [5.53, 0.83, 9.29], [3.65, 5.36, 8.77], [1.2, 1.1, 8.77], [-1.85, 5.08, 9.32], [2.88, 7.89, 9.43], [5.51, 3.79, 9.83], [-1.88, 8.07, 9.83], [0.43, 3.59, 9.42], [3.78, 6.48, 10.26], [6.36, 2.22, 10.29], [-1.05, 6.51, 10.29], [1.31, 2.19, 10.28], [7.97, 2.64, 11.05], [5.47, 6.77, 10.93], [3.01, 2.49, 10.92], [0.56, 6.9, 11.04], [2.95, 5.91, 11.81], [5.45, 1.76, 11.89], [-1.93, 6.03, 11.89], [0.49, 1.63, 11.83], [-1.09, 1.89, 12.31], [-3.55, 6.16, 12.31], [3.83, 1.89, 12.31], [1.37, 6.16, 12.31], [8.14, 0.37, 12.72], [5.68, 4.64, 12.72], [3.22, 0.37, 12.72], [0.75, 4.64, 12.72], [1.13, 7.15, 13.67], [3.6, 2.88, 13.67], [-3.79, 7.15, 13.67], [-1.33, 2.88, 13.67], [7.12, 0.0, 14.21], [4.66, 4.27, 14.21], [-2.73, 8.53, 14.21], [-0.26, 4.27, 14.21], [6.06, 1.39, 14.76], [3.6, 5.65, 14.76], [1.13, 1.39, 14.76], [-1.33, 5.65, 14.76], [3.22, 8.16, 15.7], [5.68, 3.89, 15.7], [-1.71, 8.16, 15.7], [0.75, 3.89, 15.7], [3.83, 6.64, 16.12], [6.3, 2.37, 16.12], [-1.09, 6.64, 16.12], [1.37, 2.37, 16.12], [7.92, 2.6, 16.53], [5.46, 6.87, 16.53], [3.0, 2.6, 16.53], [0.53, 6.87, 16.53], [3.1, 5.94, 17.47], [5.56, 1.68, 17.47], [-1.83, 5.94, 17.47], [0.63, 1.68, 17.47], [-1.1, 1.9, 18.02], [6.29, 6.17, 18.02], [3.83, 1.9, 18.02], [1.36, 6.17, 18.02], [8.08, 0.29, 18.57], [5.62, 4.55, 18.57], [3.16, 0.29, 18.57], [0.7, 4.55, 18.57], [1.18, 7.24, 19.51], [3.64, 2.97, 19.51], [-3.75, 7.24, 19.51], [-1.29, 2.97, 19.51], [7.11, 0.0, 19.92], [4.65, 4.27, 19.92], [2.18, 0.0, 19.92], [-0.28, 4.27, 19.92], [6.14, 1.28, 20.44], [3.67, 5.55, 20.41], [1.16, 1.23, 20.46], [-1.27, 5.51, 20.47], [3.21, 8.24, 21.25], [5.63, 3.94, 21.27], [-1.67, 8.19, 21.15], [0.75, 3.92, 21.2], [3.99, 6.69, 21.81], [6.35, 2.38, 21.89], [-1.03, 6.68, 21.89], [1.38, 2.38, 21.89], [8.08, 2.55, 22.51], [5.74, 6.75, 22.39], [3.15, 2.54, 22.32], [0.75, 6.89, 22.3], [3.15, 6.24, 23.43], [5.5, 1.81, 23.47], [-1.81, 5.81, 23.46], [0.55, 1.52, 23.42], [8.7, 1.91, 23.96], [6.27, 6.02, 23.84], [3.84, 1.65, 23.59], [1.5, 6.06, 23.57], [8.14, 0.58, 24.69], [5.74, 4.61, 24.4], [3.35, 0.0, 23.58], [1.0, 4.42, 23.62], [0.6, 6.43, 25.01], [2.88, 1.96, 25.0], [-3.69, 7.31, 24.99], [-1.05, 3.23, 25.07], [1.77, 0.45, 24.53], [-0.53, 4.91, 24.65], [2.57, 1.53, 48.96], [4.21, 2.47, 47.43], [2.57, 1.53, 45.9], [4.21, 2.47, 42.84], [2.57, 1.52, 41.31], [4.21, 2.47, 39.78], [2.57, 1.52, 36.7], [4.21, 2.47, 35.17], [2.57, 1.52, 33.64], [4.21, 2.49, 30.6], [2.59, 1.55, 29.05], [4.24, 2.49, 27.53], [5.85, 1.53, 48.96], [7.5, 2.47, 47.43], [5.85, 1.53, 45.9], [7.5, 2.47, 42.84], [5.85, 1.52, 41.31], [7.5, 2.47, 39.78], [5.85, 1.52, 36.7], [7.5, 2.47, 35.17], [5.85, 1.52, 33.64], [7.51, 2.49, 30.59], [5.86, 1.54, 29.06], [7.48, 2.46, 27.52], [-0.71, 1.53, 48.96], [0.93, 2.47, 47.43], [-0.71, 1.53, 45.9], [0.93, 2.47, 42.84], [-0.71, 1.52, 41.31], [0.93, 2.47, 39.78], [-0.71, 1.52, 36.7], [0.93, 2.47, 35.17], [-0.71, 1.52, 33.64], [0.93, 2.49, 30.56], [-0.72, 1.53, 29.04], [0.94, 2.47, 27.51], [-0.71, 7.21, 48.96], [0.93, 8.16, 47.43], [-0.71, 7.22, 45.9], [0.93, 8.16, 42.84], [-0.71, 7.21, 41.31], [0.93, 8.16, 39.78], [-0.71, 7.21, 36.7], [0.93, 8.16, 35.17], [-0.71, 7.21, 33.64], [0.94, 8.16, 30.57], [-0.69, 7.24, 29.02], [0.94, 8.19, 27.5], [2.57, 7.21, 48.96], [4.21, 8.16, 47.43], [2.57, 7.22, 45.9], [4.21, 8.16, 42.84], [2.57, 7.21, 41.31], [4.21, 8.16, 39.78], [2.57, 7.21, 36.7], [4.21, 8.16, 35.17], [2.57, 7.21, 33.64], [4.21, 8.17, 30.56], [2.57, 7.22, 29.03], [4.22, 8.17, 27.51], [-4.0, 7.21, 48.96], [-2.36, 8.16, 47.43], [-4.0, 7.22, 45.9], [-2.36, 8.16, 42.84], [-4.0, 7.21, 41.31], [-2.36, 8.16, 39.78], [-4.0, 7.21, 36.7], [-2.36, 8.16, 35.17], [-4.0, 7.21, 33.64], [-2.34, 8.17, 30.56], [-3.99, 7.22, 29.04], [-2.35, 8.2, 27.52], [0.93, 4.37, 48.96], [2.57, 5.32, 47.43], [0.93, 4.37, 45.9], [2.57, 5.32, 42.84], [0.93, 4.37, 41.31], [2.57, 5.32, 39.78], [0.93, 4.37, 36.7], [2.57, 5.32, 35.17], [0.93, 4.37, 33.64], [2.56, 5.33, 30.56], [0.95, 4.38, 29.01], [2.59, 5.33, 27.49], [4.21, 4.37, 48.96], [5.85, 5.32, 47.43], [4.21, 4.37, 45.9], [5.85, 5.32, 42.84], [4.21, 4.37, 41.31], [5.85, 5.32, 39.78], [4.21, 4.37, 36.7], [5.85, 5.32, 35.17], [4.21, 4.37, 33.64], [5.86, 5.34, 30.58], [4.22, 4.38, 29.05], [5.85, 5.33, 27.51], [-2.36, 4.37, 48.96], [-0.71, 5.32, 47.43], [-2.36, 4.37, 45.9], [-0.71, 5.32, 42.84], [-2.36, 4.37, 41.31], [-0.71, 5.32, 39.78], [-2.36, 4.37, 36.7], [-0.71, 5.32, 35.17], [-2.36, 4.37, 33.64], [-0.7, 5.33, 30.53], [-2.37, 4.36, 29.04], [-0.73, 5.32, 27.5]], "relaxed_positions_A": [[-2.51, 5.53, 7.55], [4.88, 1.26, 7.5], [6.33, 0.18, 7.04], [5.84, 4.57, 7.13], [3.4, 0.29, 7.14], [-1.09, 4.41, 7.06], [0.31, 6.69, 8.57], [3.99, 2.81, 7.71], [-3.39, 7.11, 7.68], [7.69, 2.4, 8.56], [1.41, 7.93, 8.6], [4.76, 4.16, 8.39], [-2.62, 8.44, 8.37], [-1.06, 3.64, 8.62], [5.53, 0.83, 9.29], [3.65, 5.36, 8.77], [1.2, 1.1, 8.77], [-1.85, 5.08, 9.32], [2.88, 7.89, 9.43], [5.51, 3.79, 9.83], [-1.88, 8.07, 9.83], [0.43, 3.59, 9.42], [3.78, 6.48, 10.26], [6.36, 2.22, 10.29], [-1.05, 6.51, 10.29], [1.31, 2.19, 10.28], [7.97, 2.64, 11.05], [5.47, 6.77, 10.93], [3.01, 2.49, 10.92], [0.56, 6.9, 11.04], [2.95, 5.91, 11.81], [5.45, 1.76, 11.89], [-1.93, 6.03, 11.89], [0.49, 1.63, 11.83], [-1.09, 1.89, 12.31], [-3.55, 6.16, 12.31], [3.83, 1.89, 12.31], [1.37, 6.16, 12.31], [8.14, 0.37, 12.72], [5.68, 4.64, 12.72], [3.22, 0.37, 12.72], [0.75, 4.64, 12.72], [1.13, 7.15, 13.67], [3.6, 2.88, 13.67], [-3.79, 7.15, 13.67], [-1.33, 2.88, 13.67], [7.12, 0.0, 14.21], [4.66, 4.27, 14.21], [-2.73, 8.53, 14.21], [-0.26, 4.27, 14.21], [6.06, 1.39, 14.76], [3.6, 5.65, 14.76], [1.13, 1.39, 14.76], [-1.33, 5.65, 14.76], [3.22, 8.16, 15.7], [5.68, 3.89, 15.7], [-1.71, 8.16, 15.7], [0.75, 3.89, 15.7], [3.83, 6.64, 16.12], [6.3, 2.37, 16.12], [-1.09, 6.64, 16.12], [1.37, 2.37, 16.12], [7.92, 2.6, 16.53], [5.46, 6.87, 16.53], [3.0, 2.6, 16.53], [0.53, 6.87, 16.53], [3.1, 5.94, 17.47], [5.56, 1.68, 17.47], [-1.83, 5.94, 17.47], [0.63, 1.68, 17.47], [-1.1, 1.9, 18.02], [6.29, 6.17, 18.02], [3.83, 1.9, 18.02], [1.36, 6.17, 18.02], [8.08, 0.29, 18.57], [5.62, 4.55, 18.57], [3.16, 0.29, 18.57], [0.7, 4.55, 18.57], [1.18, 7.24, 19.51], [3.64, 2.97, 19.51], [-3.75, 7.24, 19.51], [-1.29, 2.97, 19.51], [7.11, 0.0, 19.92], [4.65, 4.27, 19.92], [2.18, 0.0, 19.92], [-0.28, 4.27, 19.92], [6.14, 1.28, 20.43], [3.67, 5.55, 20.4], [1.17, 1.22, 20.47], [-1.27, 5.5, 20.48], [3.22, 8.24, 21.24], [5.64, 3.95, 21.26], [-1.63, 8.19, 21.12], [0.78, 3.92, 21.17], [3.99, 6.69, 21.81], [6.36, 2.39, 21.89], [-1.05, 6.68, 21.92], [1.38, 2.39, 21.91], [8.1, 2.55, 22.49], [5.75, 6.75, 22.38], [3.16, 2.52, 22.3], [0.75, 6.86, 22.27], [3.15, 6.19, 23.39], [5.5, 1.77, 23.43], [-1.82, 5.79, 23.47], [0.56, 1.5, 23.42], [8.7, 1.89, 23.94], [6.27, 6.0, 23.83], [3.85, 1.62, 23.56], [1.49, 6.02, 23.55], [8.14, 0.53, 24.61], [5.72, 4.57, 24.34], [3.35, -0.03, 23.54], [0.98, 4.39, 23.62], [0.62, 6.42, 24.98], [2.89, 1.92, 24.97], [-3.71, 7.28, 24.98], [-1.06, 3.2, 25.05], [1.78, 0.42, 24.52], [-0.52, 4.89, 24.7], [2.57, 1.53, 48.97], [4.21, 2.48, 47.44], [2.56, 1.53, 45.91], [4.21, 2.48, 42.84], [2.57, 1.53, 41.31], [4.21, 2.48, 39.78], [2.56, 1.53, 36.71], [4.21, 2.48, 35.18], [2.57, 1.53, 33.65], [4.21, 2.49, 30.56], [2.58, 1.54, 29.02], [4.23, 2.49, 27.51], [5.85, 1.53, 48.97], [7.49, 2.48, 47.44], [5.85, 1.53, 45.91], [7.49, 2.48, 42.84], [5.85, 1.53, 41.31], [7.49, 2.48, 39.78], [5.85, 1.53, 36.71], [7.49, 2.48, 35.18], [5.85, 1.53, 33.65], [7.5, 2.48, 30.56], [5.85, 1.53, 29.04], [7.46, 2.45, 27.51], [-0.72, 1.53, 48.97], [0.92, 2.48, 47.44], [-0.72, 1.53, 45.91], [0.92, 2.48, 42.84], [-0.72, 1.53, 41.31], [0.92, 2.48, 39.78], [-0.72, 1.53, 36.71], [0.92, 2.48, 35.18], [-0.72, 1.53, 33.65], [0.92, 2.49, 30.53], [-0.72, 1.52, 29.01], [0.93, 2.45, 27.48], [-0.72, 7.22, 48.97], [0.92, 8.17, 47.44], [-0.72, 7.22, 45.91], [0.92, 8.16, 42.84], [-0.72, 7.22, 41.31], [0.92, 8.17, 39.78], [-0.72, 7.22, 36.71], [0.92, 8.16, 35.18], [-0.72, 7.22, 33.65], [0.92, 8.14, 30.54], [-0.71, 7.23, 28.98], [0.93, 8.19, 27.48], [2.57, 7.22, 48.97], [4.21, 8.17, 47.44], [2.56, 7.22, 45.91], [4.21, 8.16, 42.84], [2.57, 7.22, 41.31], [4.21, 8.17, 39.78], [2.56, 7.22, 36.71], [4.21, 8.16, 35.18], [2.57, 7.22, 33.65], [4.2, 8.16, 30.54], [2.56, 7.22, 29.0], [4.22, 8.16, 27.48], [-4.0, 7.22, 48.97], [-2.36, 8.17, 47.44], [-4.0, 7.22, 45.91], [-2.36, 8.16, 42.84], [-4.0, 7.22, 41.31], [-2.36, 8.17, 39.78], [-4.0, 7.22, 36.71], [-2.36, 8.16, 35.18], [-4.0, 7.22, 33.65], [-2.34, 8.17, 30.53], [-4.0, 7.22, 29.02], [-2.37, 8.2, 27.49], [0.92, 4.37, 48.97], [2.56, 5.32, 47.44], [0.92, 4.38, 45.91], [2.56, 5.32, 42.84], [0.92, 4.37, 41.31], [2.56, 5.32, 39.78], [0.92, 4.37, 36.71], [2.57, 5.32, 35.18], [0.92, 4.37, 33.65], [2.55, 5.32, 30.52], [0.93, 4.36, 28.97], [2.59, 5.32, 27.47], [4.21, 4.37, 48.97], [5.85, 5.32, 47.44], [4.21, 4.38, 45.91], [5.85, 5.32, 42.84], [4.21, 4.37, 41.31], [5.85, 5.32, 39.78], [4.21, 4.37, 36.71], [5.85, 5.32, 35.18], [4.21, 4.37, 33.65], [5.85, 5.33, 30.55], [4.21, 4.38, 29.02], [5.84, 5.33, 27.49], [-2.36, 4.37, 48.97], [-0.72, 5.32, 47.44], [-2.36, 4.38, 45.91], [-0.72, 5.32, 42.84], [-2.36, 4.37, 41.31], [-0.72, 5.32, 39.78], [-2.36, 4.37, 36.71], [-0.72, 5.32, 35.18], [-2.36, 4.37, 33.65], [-0.71, 5.32, 30.49], [-2.38, 4.36, 29.01], [-0.75, 5.3, 27.46]], "largest_force_eV_per_A": 0.061}, "notes_on_the_results": {"warnings": ["GaAsO₄'s bare levels, and so the dipole, are those of its partly filled plane, and may be far from a real surface's. So may the line-up, where the crystals hardly bond.", "The joined cell has rearranged, moving an atom of Ga in GaAsO₄ by 1.3 Å, and another search could end elsewhere.", "Alone, the slab of GaAsO₄ has rearranged, moving an atom of O by 1.4 Å, much as in the joined cell. Its bare levels are that slab's, and the work is measured against it."]}, "run_times": ["structure search with the learned potential PET-MAD and D3 (228 atoms): 849 s on 16 vCPUs (AMD EPYC).", "r²SCAN+rVV10 potentials and edges of a bulk crystal in our DFT code, 2 runs (6 to 18 atoms): 7 to 16 s each on 16 vCPUs (AMD EPYC).", "HSE06 band edges of a bulk crystal in our DFT code, 2 runs (6 to 18 atoms): 10 to 16 s each on 16 vCPUs (AMD EPYC).", "r²SCAN+rVV10 relaxation of a slab in our DFT code, 3 runs (108 to 228 atoms): 58 to 616 s each on 16 vCPUs (AMD EPYC, Intel Xeon).", "r²SCAN+rVV10 single point of a slab in our DFT code (228 atoms): 437 s on 60 vCPUs (AMD EPYC).", "r²SCAN+rVV10 single point of a slab in our DFT code, 2 runs (108 to 120 atoms): 98 to 118 s each on 16 vCPUs (AMD EPYC)."]}